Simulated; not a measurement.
{"material": "Pm-3m ScPt₃(111) on R-3m YOF(0001)", "family": "metals on semiconductors and insulators", "design": {"substrate": "YOF", "film": "ScPt3", "fit": 1}, "method": "One abrupt interface between two stoichiometric slabs in vacuum, at 0 K, with the film strained to the substrate. Each crystal was relaxed beforehand in r²SCAN+rVV10 in VASP. The learned potential PET-MAD ranked its faces and endings, and with D3 chose the arrangement, and but for a ferromagnet set the film's thinning and inner displacements and each slab's far face, which DFT holds as they are. r²SCAN+rVV10 in our DFT code (PAW, 480 eV, dipole correction) relaxed up to 6 Å on each side of the interface, and the same atoms of each slab alone, for up to three pairs of endings. The values are those of the pair with the highest work of separation less what its two cuts cost in the potential. Band edges are those of the unstrained bulk crystals in HSE06, plus any spin–orbit shift from r²SCAN in VASP, lined up by the atoms' potentials in each slab's middle, and followed to the interface along any field there.", "check_against_measurements": {"summary": "The barriers were compared with published measurements on 249 pairs, whatever face was measured and with a pair's two barriers related by its measured gap, and were 0.45 eV off for electrons and 0.53 for holes (root mean square), with the largest misses on wide gaps. Their differences between two substrates under one metal beat predicting none, though for electrons only narrowly without the gaps of over 5 eV, but those between two metals on one substrate didn't: they were 0.44 eV off against 0.38, though 70% of those measured at 0.2 eV or more had the right sign. The works were compared with those of 62 pairs, mostly from liquid drops on ceramics or glass and then raised by 28% (the median by which the solid metals' calculated surface energies exceed their liquids' measured surface tensions), and were 0.76 J/m² too high on average, most of all on nitrides, SiC and diamond, and their differences were worse than predicting none (1.04 against 0.54 J/m²). The dipole is unchecked. Where two metals' barriers were calculated to differ by 0.65 eV or more, the measured difference was typically a third of that, so a ranking of metals is the calculation's, and may not hold in real contacts. The 25 electron barriers that were calculated at 0.6 eV or less, with 1.5 eV or more for holes, were 0.5 eV too low on average. About a fifth of the library was added after this comparison: most of its magnets, ordered alloys and semimetals, every crystal of over 24 atoms, and those with Pr, Nd or a noble gas. Eleven electron barriers with those metals, seven of them Cr's, were then 0.77 eV off, or 0.43 without Cr on BN, which was 2.2 eV too low. Three more were stopped unfinished.", "properties": {"electron barrier": {"bar": "missed, with an error in a change of substrate of 0.63 eV, against a bar of 0.40 and 1.31 for predicting no change", "least_change_taken_as_resolved": "0.65 eV"}, "hole barrier": {"bar": "missed, with an error in a change of substrate of 0.80 eV, against a bar of 0.40 and 1.71 for predicting no change", "least_change_taken_as_resolved": "0.8 eV"}}, "failed": {"a barrier's change between two metals on one substrate": "an error of 0.44 eV, against a bar of 0.40 and 0.38 for predicting no change", "work of separation": "an error in a change of 1.04 J/m², against a bar of 0.45 and 0.54 for predicting no change"}}, "known_limit": "Against measurements of liquid metals on crystals with a gap, this method's works of separation did worse than predicting no change. They are those of ideal, clean faces, and can be many times the measured ones, above all on diamond, SiC and nitrides. Our DFT code often warns that a k-mesh, which is shifted off Γ, lacks the crystal's symmetry. For 107 bulk crystals with that warning, the HSE06 gaps were within 0.1 eV of VASP's. Its effect on the slabs is untested.", "warnings": ["Nothing tests whether the two crystals would react, or whether this interface could be grown. Other faces, endings or oxygen contents can give very different values."], "substrate": {"formula": "YOF", "space_group": "R-3m", "lattice_lengths_A": [3.786, 3.786, 18.832], "face": "(0001)", "cells_in_the_ending": 1, "outer_planes_before_relaxing": "F, Y at 1.0 Å, O at 1.6 Å", "hse06_gap_eV": 6.66, "spin_orbit_coupling_included": true, "bare_ionisation_energy_eV": 7.53, "bare_electron_affinity_eV": 0.87}, "film": {"formula": "ScPt3", "space_group": "Pm-3m", "lattice_lengths_A": [3.973, 3.973, 3.973], "face": "(111)", "cells_in_the_ending": 1, "outer_planes_before_relaxing": "ScPt₃, ScPt₃ at 2.3 Å", "bare_work_function_eV": 4.82}, "fit": "3 cells of ScPt₃(111) on 7 of YOF(0001), with [11-2] along [41-50], in 86.9 Å² and 198 atoms; the film is strained by +2.9% and +2.9% in the plane and −1.9% along its normal", "values": {"electron_barrier_eV": 2.85, "hole_barrier_eV": 3.81, "work_of_separation_J_per_m2": 0.8, "shortest_distance_across_A": 2.07, "interface_dipole_eV": 1.1}, "standard_errors": {}, "definitions": {"electron_barrier_eV": "The substrate's conduction edge less the Fermi level.", "hole_barrier_eV": "The Fermi level less the substrate's valence edge.", "work_of_separation_J_per_m2": "The energy to part the interface into two relaxed slabs, with the film still strained.", "shortest_distance_across_A": "The shortest distance between an atom of the substrate and one of the film.", "interface_dipole_eV": "How far joining raises the film's levels against the substrate's, from where a common vacuum level puts them."}, "search": ["the learned potential PET-MAD, with D3's dispersion, relaxed 32 placings, and has a work of separation of 1.02 J/m² for this one", "YOF ends, before relaxing and in one cell of its face, in F, Y at 1.0 Å, O at 1.6 Å", "ScPt₃ ends, before relaxing and in one cell of its face, in ScPt₃, ScPt₃ at 2.3 Å"], "other_endings": [], "bonding": "shortest distance across 2.07 Å (Sc–F, the film's atom first); contacts within 1.17 times their covalent radii and 0.7 Å of both atoms' shortest: Sc–F 3.5 per nm² at 2.07–2.08 Å, Pt–Y 3.5 per nm² at 3.47 Å", "structure": {"cell_A": [[-1.893, 9.836, 0.0], [-7.572, -6.558, 0.0], [0.0, 0.0, 44.8]], "symbols": "F Y O O Y F F Y O O Y F F Y O O Y F F Y O O Y F F Y O O Y F F Y O O Y F F Y O O Y F F Y O O Y F F Y O O Y F F Y O O Y F F Y O O Y F F Y O O Y F F Y O O Y F F Y O O Y F F Y O O Y F F Y O O Y F F Y O O Y F F Y O O Y F F Y O O Y F F Y O O Y F F Y O O Y F Sc Pt Pt Pt Sc Pt Pt Pt Sc Pt Pt Pt Sc Pt Pt Pt Sc Pt Pt Pt Sc Pt Pt Pt Sc Pt Pt Pt Sc Pt Pt Pt Sc Pt Pt Pt Sc Pt Pt Pt Sc Pt Pt Pt Sc Pt Pt Pt Sc Pt Pt Pt Sc Pt Pt Pt Sc Pt Pt Pt Sc Pt Pt Pt Sc Pt Pt Pt Sc Pt Pt Pt", "substrate_atoms": 126, "positions_from_the_learned_potential_A": [[-3.78, -2.18, 6.88], [-5.68, -1.09, 7.94], [-5.68, -3.28, 8.51], [-5.68, -1.09, 10.19], [-7.57, 0.0, 10.76], [-3.79, -2.19, 11.82], [-3.79, -0.0, 13.17], [-3.79, -2.19, 14.22], [-5.68, -1.09, 14.77], [-3.79, -2.19, 16.49], [-5.68, -1.09, 17.05], [-5.68, -3.28, 18.09], [-5.69, -1.1, 19.49], [-7.54, -0.02, 20.5], [-3.8, -2.13, 21.12], [-3.79, 0.0, 23.11], [-3.86, -2.24, 23.39], [-5.94, -1.62, 24.74], [-5.68, 1.1, 6.88], [-7.57, 2.19, 7.94], [-7.57, 0.0, 8.51], [-7.57, 2.19, 10.19], [-0.0, 0.0, 10.76], [-5.68, 1.09, 11.82], [-5.68, 3.28, 13.17], [-5.68, 1.09, 14.22], [-7.57, 2.19, 14.77], [-5.68, 1.09, 16.49], [-7.57, 2.19, 17.05], [-7.57, 0.0, 18.09], [-7.55, 2.17, 19.5], [-1.89, 9.83, 20.49], [-5.63, 1.08, 21.12], [-5.67, 3.29, 22.72], [-5.69, 1.19, 23.39], [-7.58, 2.24, 24.29], [-1.89, 1.1, 6.88], [-3.79, 2.19, 7.94], [-3.78, 0.0, 8.51], [-3.79, 2.19, 10.19], [-5.68, 3.28, 10.76], [-1.89, 1.09, 11.82], [-1.89, 3.28, 13.17], [-1.89, 1.09, 14.22], [-3.79, 2.19, 14.77], [-1.89, 1.09, 16.49], [-3.79, 2.19, 17.05], [-3.79, 0.0, 18.09], [-3.79, 2.2, 19.49], [-5.67, 3.28, 20.49], [-1.93, 1.05, 21.12], [-1.99, 3.19, 22.82], [-1.81, 1.06, 23.39], [-4.13, 2.69, 24.75], [-3.78, 4.38, 6.88], [-5.68, 5.46, 7.94], [-5.68, 3.28, 8.51], [-5.68, 5.47, 10.19], [-5.68, -3.28, 10.76], [-3.79, 4.37, 11.82], [-3.79, 6.56, 13.17], [-3.79, 4.37, 14.22], [-5.68, 5.46, 14.77], [-3.79, 4.37, 16.49], [-5.68, 5.46, 17.05], [-5.68, 3.28, 18.09], [-5.68, 5.5, 19.5], [-5.69, -3.27, 20.49], [-3.78, 4.43, 21.08], [-3.82, 6.68, 22.81], [-3.8, 4.47, 23.29], [-5.72, 5.42, 24.29], [-7.57, 4.38, 6.88], [-7.57, -4.37, 7.94], [-9.46, 3.28, 8.51], [-7.57, -4.37, 10.19], [-1.89, 3.28, 10.76], [-7.57, 4.37, 11.82], [-5.68, -3.28, 13.17], [-7.57, 4.37, 14.22], [-7.57, -4.37, 14.77], [-7.57, 4.37, 16.49], [-7.57, -4.37, 17.05], [-9.47, 3.28, 18.09], [-7.6, -4.38, 19.5], [-1.93, 3.26, 20.5], [-7.57, 4.37, 21.04], [-5.69, -3.27, 22.72], [-7.57, 4.37, 23.29], [-7.51, -4.39, 24.29], [-7.57, -2.18, 6.88], [-1.89, 5.46, 7.94], [-1.89, 3.28, 8.51], [-1.89, 5.47, 10.19], [-3.79, 6.56, 10.76], [-7.57, -2.19, 11.82], [-7.57, -0.0, 13.17], [-7.57, -2.19, 14.22], [-1.89, 5.46, 14.77], [-7.57, -2.19, 16.49], [-1.89, 5.46, 17.05], [-1.89, 3.28, 18.09], [-1.89, 5.47, 19.48], [-3.79, 6.6, 20.5], [-7.63, -2.21, 21.08], [-7.45, -0.04, 22.81], [-7.66, -2.24, 23.29], [-1.89, 5.47, 24.2], [-1.89, 7.65, 6.88], [-1.89, -1.09, 7.94], [-3.78, 6.56, 8.51], [-1.89, -1.09, 10.19], [-3.79, 0.0, 10.76], [-1.89, 7.65, 11.82], [-1.89, 9.84, 13.17], [-1.89, 7.65, 14.22], [-1.89, -1.09, 14.77], [-1.89, 7.65, 16.49], [-1.89, -1.09, 17.05], [-3.79, 6.56, 18.09], [-1.89, -1.1, 19.49], [-3.79, 0.0, 20.52], [-1.85, 7.62, 21.08], [-1.89, 9.82, 22.72], [-1.8, 7.61, 23.29], [-1.3, -1.04, 24.74], [-7.58, 4.39, 37.92], [-3.83, 7.64, 37.91], [-4.69, -2.73, 37.91], [-4.75, 4.99, 37.91], [-5.06, 6.58, 35.72], [-8.84, 3.3, 35.69], [-6.01, 3.85, 35.69], [-6.0, -3.81, 35.69], [-6.32, -2.17, 33.46], [-6.32, 5.48, 33.46], [-7.26, -4.9, 33.46], [-3.48, -1.62, 33.46], [-7.58, 4.39, 31.21], [-3.79, 7.67, 31.21], [-4.74, -2.71, 31.21], [-4.74, 4.94, 31.21], [-5.05, 6.55, 28.95], [-8.85, 3.32, 28.98], [-6.0, 3.83, 28.98], [-5.98, -3.8, 28.98], [-6.27, -2.11, 26.72], [-6.31, 5.49, 26.76], [-7.26, -4.9, 26.76], [-3.47, -1.7, 26.8], [-1.9, 5.49, 37.92], [-5.72, 2.17, 37.91], [-8.48, 1.64, 37.91], [-6.64, -0.47, 37.91], [-6.95, 1.11, 35.72], [-3.16, 4.4, 35.69], [-7.9, -1.62, 35.69], [-2.21, 7.12, 35.69], [-2.53, 8.76, 33.46], [-8.21, 0.02, 33.46], [-3.48, 6.03, 33.46], [-7.26, 2.75, 33.46], [-1.9, 5.48, 31.21], [-5.68, 2.21, 31.21], [-8.52, 1.66, 31.21], [-6.63, -0.53, 31.21], [-6.97, 1.12, 28.95], [-3.16, 4.37, 29.0], [-7.88, -1.61, 29.0], [-2.23, 7.13, 29.0], [-2.6, 8.77, 26.72], [-8.23, 0.08, 26.79], [-3.52, 5.98, 26.79], [-7.26, 2.75, 26.76], [-3.79, 0.02, 37.92], [-7.62, -3.29, 37.91], [-2.8, 2.74, 37.91], [-0.96, 0.62, 37.91], [-1.27, 2.2, 35.72], [-5.05, -1.07, 35.69], [-2.22, -0.52, 35.69], [-4.11, 1.66, 35.69], [-4.42, 3.3, 33.46], [-2.53, 1.11, 33.46], [-5.37, 0.57, 33.46], [-1.58, 3.84, 33.46], [-3.79, 0.02, 31.21], [-7.58, -3.26, 31.21], [-2.84, 2.75, 31.21], [-0.95, 0.57, 31.21], [-1.24, 2.22, 28.95], [-5.05, -1.07, 28.99], [-2.22, -0.53, 29.0], [-4.1, 1.65, 28.99], [-4.4, 3.23, 26.72], [-2.45, 1.16, 26.8], [-5.45, 0.61, 26.8], [-1.52, 3.83, 26.79]], "relaxed_positions_A": [[-3.78, -2.18, 6.88], [-5.68, -1.09, 7.94], [-5.68, -3.28, 8.51], [-5.68, -1.09, 10.19], [-7.57, 0.0, 10.76], [-3.79, -2.19, 11.82], [-3.79, 0.0, 13.17], [-3.79, -2.19, 14.22], [-5.68, -1.09, 14.77], [-3.79, -2.19, 16.49], [-5.68, -1.09, 17.05], [-5.68, -3.28, 18.09], [-5.69, -1.1, 19.46], [-7.53, -0.02, 20.51], [-3.8, -2.14, 21.1], [-3.79, 0.0, 23.05], [-3.86, -2.24, 23.42], [-5.96, -1.67, 24.72], [-5.68, 1.1, 6.88], [-7.57, 2.19, 7.94], [-7.57, 0.0, 8.51], [-7.57, 2.19, 10.19], [-0.0, 0.0, 10.76], [-5.68, 1.09, 11.82], [-5.68, 3.28, 13.17], [-5.68, 1.09, 14.22], [-7.57, 2.19, 14.77], [-5.68, 1.09, 16.49], [-7.57, 2.19, 17.05], [-7.57, 0.0, 18.09], [-7.55, 2.17, 19.46], [-1.9, 9.83, 20.49], [-5.63, 1.08, 21.1], [-5.66, 3.28, 22.68], [-5.69, 1.19, 23.42], [-7.59, 2.26, 24.21], [-1.89, 1.1, 6.88], [-3.79, 2.19, 7.94], [-3.78, 0.0, 8.51], [-3.79, 2.19, 10.19], [-5.68, 3.28, 10.76], [-1.89, 1.09, 11.82], [-1.89, 3.28, 13.17], [-1.89, 1.09, 14.22], [-3.79, 2.19, 14.77], [-1.89, 1.09, 16.49], [-3.79, 2.19, 17.05], [-3.79, 0.0, 18.09], [-3.79, 2.19, 19.46], [-5.67, 3.28, 20.49], [-1.93, 1.05, 21.1], [-2.0, 3.18, 22.79], [-1.81, 1.05, 23.41], [-4.17, 2.73, 24.72], [-3.78, 4.38, 6.88], [-5.68, 5.46, 7.94], [-5.68, 3.28, 8.51], [-5.68, 5.47, 10.19], [-5.68, -3.28, 10.76], [-3.79, 4.37, 11.82], [-3.79, 6.56, 13.17], [-3.79, 4.37, 14.22], [-5.68, 5.46, 14.77], [-3.79, 4.37, 16.49], [-5.68, 5.46, 17.05], [-5.68, 3.28, 18.09], [-5.68, 5.5, 19.46], [-5.68, -3.27, 20.49], [-3.78, 4.44, 21.06], [-3.82, 6.7, 22.79], [-3.8, 4.48, 23.28], [-5.73, 5.41, 24.21], [-7.57, 4.38, 6.88], [-7.57, -4.37, 7.94], [-9.46, 3.28, 8.51], [-7.57, -4.37, 10.19], [-1.89, 3.28, 10.76], [-7.57, 4.37, 11.82], [-5.68, -3.28, 13.17], [-7.57, 4.37, 14.22], [-7.57, -4.37, 14.77], [-7.57, 4.37, 16.49], [-7.57, -4.37, 17.05], [-9.47, 3.28, 18.09], [-7.6, -4.38, 19.46], [-1.93, 3.25, 20.51], [-7.57, 4.37, 21.02], [-5.68, -3.26, 22.69], [-7.57, 4.37, 23.26], [-7.51, -4.39, 24.21], [-7.57, -2.18, 6.88], [-1.89, 5.46, 7.94], [-1.89, 3.28, 8.51], [-1.89, 5.47, 10.19], [-3.79, 6.56, 10.76], [-7.57, -2.19, 11.82], [-7.57, 0.0, 13.17], [-7.57, -2.19, 14.22], [-1.89, 5.46, 14.77], [-7.57, -2.19, 16.49], [-1.89, 5.46, 17.05], [-1.89, 3.28, 18.09], [-1.89, 5.47, 19.44], [-3.79, 6.61, 20.51], [-7.63, -2.21, 21.06], [-7.43, -0.04, 22.79], [-7.66, -2.25, 23.28], [-1.89, 5.46, 24.12], [-1.89, 7.65, 6.88], [-1.89, -1.09, 7.94], [-3.78, 6.56, 8.51], [-1.89, -1.09, 10.19], [-3.79, 0.0, 10.76], [-1.89, 7.65, 11.82], [-1.89, 9.84, 13.17], [-1.89, 7.65, 14.22], [-1.89, -1.09, 14.77], [-1.89, 7.65, 16.49], [-1.89, -1.09, 17.05], [-3.79, 6.56, 18.09], [-1.89, -1.1, 19.46], [-3.79, 0.0, 20.56], [-1.84, 7.61, 21.06], [-1.91, 9.82, 22.69], [-1.79, 7.61, 23.29], [-1.25, -1.03, 24.72], [-7.57, 4.39, 37.95], [-3.82, 7.63, 37.94], [-4.68, -2.73, 37.94], [-4.74, 4.98, 37.94], [-5.05, 6.57, 35.75], [-8.83, 3.3, 35.72], [-6.0, 3.84, 35.72], [-5.99, -3.81, 35.72], [-6.31, -2.17, 33.49], [-6.31, 5.48, 33.49], [-7.25, -4.91, 33.49], [-3.47, -1.63, 33.49], [-7.57, 4.38, 31.24], [-3.78, 7.66, 31.24], [-4.73, -2.72, 31.24], [-4.73, 4.93, 31.24], [-5.04, 6.55, 28.99], [-8.85, 3.3, 29.0], [-5.99, 3.82, 29.01], [-5.99, -3.8, 29.01], [-6.26, -2.1, 26.72], [-6.31, 5.49, 26.81], [-7.26, -4.9, 26.8], [-3.48, -1.7, 26.83], [-1.89, 5.48, 37.95], [-5.72, 2.17, 37.94], [-8.47, 1.64, 37.94], [-6.63, -0.48, 37.94], [-6.94, 1.11, 35.75], [-3.15, 4.39, 35.72], [-7.89, -1.62, 35.72], [-2.21, 7.11, 35.72], [-2.52, 8.76, 33.49], [-8.2, 0.01, 33.49], [-3.47, 6.02, 33.49], [-7.25, 2.75, 33.49], [-1.89, 5.48, 31.24], [-5.68, 2.2, 31.24], [-8.52, 1.65, 31.24], [-6.62, -0.53, 31.24], [-6.96, 1.11, 28.99], [-3.15, 4.37, 29.01], [-7.88, -1.61, 29.01], [-2.22, 7.12, 29.02], [-2.61, 8.77, 26.72], [-8.21, 0.08, 26.81], [-3.5, 5.98, 26.81], [-7.25, 2.73, 26.81], [-3.79, 0.01, 37.95], [-7.61, -3.3, 37.94], [-2.79, 2.73, 37.94], [-0.96, 0.61, 37.94], [-1.26, 2.2, 35.75], [-5.04, -1.07, 35.72], [-2.21, -0.53, 35.72], [-4.1, 1.65, 35.72], [-4.41, 3.29, 33.49], [-2.52, 1.11, 33.49], [-5.36, 0.56, 33.49], [-1.58, 3.84, 33.49], [-3.78, 0.01, 31.24], [-7.57, -3.27, 31.24], [-2.84, 2.75, 31.24], [-0.94, 0.56, 31.24], [-1.25, 2.21, 28.99], [-5.05, -1.07, 29.02], [-2.21, -0.54, 29.02], [-4.1, 1.65, 29.02], [-4.39, 3.22, 26.72], [-2.46, 1.14, 26.83], [-5.4, 0.59, 26.82], [-1.52, 3.82, 26.81]], "largest_force_eV_per_A": 0.052}, "run_times": ["structure search with the learned potential PET-MAD and D3 (198 atoms): 412 s on 16 vCPUs (AMD EPYC).", "r²SCAN+rVV10 potentials and edges of a bulk crystal in our DFT code (6 atoms): 11 s on 16 vCPUs (AMD EPYC).", "HSE06 band edges of a bulk crystal in our DFT code (6 atoms): 9 s on 16 vCPUs (AMD EPYC).", "r²SCAN+rVV10 relaxation of a slab in our DFT code, 3 runs (72 to 198 atoms): 56 to 486 s each on 16 vCPUs (AMD EPYC).", "r²SCAN+rVV10 single point of a slab in our DFT code (198 atoms): 758 s on 60 vCPUs (AMD EPYC).", "r²SCAN+rVV10 single point of a slab in our DFT code, 2 runs (72 to 126 atoms): 88 to 118 s each on 16 vCPUs (AMD EPYC)."]}